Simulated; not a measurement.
{"material": "I4/mmm HfH₂(101) on P4/nmm ThOSe(001)", "family": "metals on semiconductors and insulators", "design": {"substrate": "ThOSe", "film": "HfH2", "fit": 1}, "method": "One abrupt interface between two stoichiometric slabs in vacuum, at 0 K, with the film strained to the substrate. Indices are on the axes of each space group's standard setting. Each crystal was relaxed beforehand in r²SCAN+rVV10 in VASP. The learned potential PET-MAD ranked its faces and endings, and with D3 chose the arrangement, and but for magnetic metals and some other magnets set the film's thinning and inner displacements and each slab's far face, which DFT holds as they are. r²SCAN+rVV10 in our DFT code (PAW, 480 eV, dipole correction) relaxed up to 6 Å on each side of the interface, and the same atoms of each slab alone, for up to three pairs of endings. The values are those of the pair with the highest work of separation less the cost of its two cuts, which is the potential's less what the bare slabs gain in DFT. Band edges are those of the unstrained bulk crystals in HSE06, plus any spin–orbit shift from r²SCAN in VASP, lined up by the atoms' potentials in each slab's middle, and followed to the interface along any field there.", "check_against_measurements": {"summary": "The barriers were compared with published measurements on 249 pairs, whatever face was measured and with a pair's two barriers related by its measured gap, and were 0.45 eV off for electrons and 0.53 for holes (root mean square), with the largest misses on wide gaps. Their differences between two substrates under one metal beat predicting none, though for electrons only narrowly without the gaps of over 5 eV, but those between two metals on one substrate didn't: they were 0.44 eV off against 0.38, though 70% of those measured at 0.2 eV or more had the right sign. The works were compared with those of 62 pairs, mostly from liquid drops on ceramics or glass and then raised by 28% (the median by which the solid metals' calculated surface energies exceed their liquids' measured surface tensions), and were 0.76 J/m² too high on average, most of all on nitrides, SiC and diamond, and their differences were worse than predicting none (1.04 against 0.54 J/m²). The dipole is unchecked. Where two metals' barriers were calculated to differ by 0.65 eV or more, the measured difference was typically a third of that, so a ranking of metals is the calculation's, and may not hold in real contacts. The 25 electron barriers that were calculated at 0.6 eV or less, with 1.5 eV or more for holes, were 0.5 eV too low on average. About a fifth of the library was added after this comparison: most of its magnets, ordered alloys and semimetals, every crystal of over 24 atoms, and those with Pr, Nd or a noble gas. Eleven electron barriers with those metals, seven of them Cr's, were then 0.77 eV off, or 0.43 without Cr on BN, which was 2.2 eV too low. Three more were stopped unfinished.", "properties": {"electron barrier": {"bar": "missed, with an error in a change of substrate of 0.63 eV, against a bar of 0.40 and 1.31 for predicting no change", "least_change_taken_as_resolved": "0.65 eV"}, "hole barrier": {"bar": "missed, with an error in a change of substrate of 0.80 eV, against a bar of 0.40 and 1.71 for predicting no change", "least_change_taken_as_resolved": "0.8 eV"}}, "failed": {"a barrier's change between two metals on one substrate": "an error of 0.44 eV, against a bar of 0.40 and 0.38 for predicting no change", "work of separation": "an error in a change of 1.04 J/m², against a bar of 0.45 and 0.54 for predicting no change"}}, "known_limit": "Against measurements of liquid metals on crystals with a gap, this method's works of separation did worse than predicting no change. They are those of ideal, clean faces, and can be many times the measured ones, above all on diamond, SiC and nitrides.", "warnings": ["Nothing tests how far the two crystals would react in time, or whether this interface could be grown. Other faces, endings or oxygen contents can give very different values."], "caution": "Some of these results are doubtful; see the notes after them.", "substrate": {"formula": "ThOSe", "space_group": "P4/nmm", "lattice_lengths_A": [4.03, 4.03, 7.042], "face": "(001)", "cells_in_the_ending": 1, "outer_planes_before_relaxing": "Se, Th at 1.2 Å, O₂ at 2.5 Å", "on_the_relaxed_bare_face": "each element's outermost atom lies at a depth of 0.0 Å for Se, 1.3 Å for Th and 2.6 Å for O", "hse06_gap_eV": 1.31, "r2scan_rvv10_gap_without_spin_orbit_coupling_eV": 1.17, "spin_orbit_coupling_included": true, "bare_ionisation_energy_eV": 6.3, "bare_electron_affinity_eV": 4.99}, "film": {"formula": "HfH2", "space_group": "I4/mmm", "lattice_lengths_A": [3.45, 3.45, 4.309], "face": "(101)", "cells_in_the_ending": 1, "outer_planes_before_relaxing": "H, Hf at 0.7 Å, H at 1.3 Å, H at 2.7 Å", "on_the_relaxed_bare_face": "each element's outermost atom lies at a depth of 0.0 Å for H and 0.8 Å for Hf", "note": "The lattice lengths are the unstrained crystal's, and the bare levels the strained film's.", "bare_work_function_eV": 3.74}, "fit": "5 cells of HfH₂(101) on 3 of ThOSe(001), with [10-1] along [110], in 48.7 Å² and 132 atoms; the film is strained by +3.2% and −0.9% in the plane and −1.1% along its normal", "values": {"electron_barrier_eV": -0.35, "hole_barrier_eV": 1.66, "work_of_separation_J_per_m2": 0.88, "shortest_distance_across_A": 2.71, "interface_dipole_eV": -0.9}, "standard_errors": {"electron_barrier_eV": 0.35, "hole_barrier_eV": 0.35, "interface_dipole_eV": 0.35}, "definitions": {"electron_barrier_eV": "The substrate's conduction edge less the Fermi level.", "hole_barrier_eV": "The Fermi level less the substrate's valence edge.", "work_of_separation_J_per_m2": "The energy to part the interface into two relaxed slabs, with the film still strained.", "shortest_distance_across_A": "The shortest distance between an atom of the substrate and one of the film.", "interface_dipole_eV": "How far joining raises the film's levels against the substrate's, from where a common vacuum level puts them.", "standard_errors": "Rough allowances for tied endings, a field in a slab, charge in r²SCAN's bands or a semimetal's gap on the k-mesh. They aren't statistical, and leave out the method's own error."}, "search": ["the learned potential PET-MAD, with D3's dispersion, relaxed 32 placings, and has a work of separation of 1.08 J/m² for this one", "ThOSe ends, before relaxing and in one cell of its face, in Se, Th at 1.2 Å, O₂ at 2.5 Å", "HfH₂ ends, before relaxing and in one cell of its face, in H, Hf at 0.7 Å, H at 1.3 Å, H at 2.7 Å"], "other_endings": [], "bonding": "shortest distance across 2.71 Å (H–Se, the film's atom first); contacts within 1.17 times their covalent radii and 0.7 Å of both atoms' shortest: Hf–Se 6.2 per nm² at 2.73–2.87 Å, Hf–Th 4.1 per nm² at 4.40 Å", "structure": {"cell_A": [[4.03, 4.03, 0.0], [-8.06, 4.03, 0.0], [0.0, 0.0, 51.2]], "symbols": "Se Th O O Th Se Se Th O O Th Se Se Th O O Th Se Se Th O O Th Se Se Th O O Th Se Se Th O O Th Se Se Th O O Th Se Se Th O O Th Se Se Th O O Th Se Se Th O O Th Se Se Th O O Th Se Se Th O O Th Se H Hf H H Hf H H Hf H H Hf H H Hf H H Hf H H Hf H H Hf H H Hf H H Hf H H Hf H H Hf H H Hf H H Hf H H Hf H H Hf H H Hf H H Hf H H Hf H H Hf H", "substrate_atoms": 72, "positions_from_the_learned_potential_A": [[-2.02, 4.03, 6.63], [-4.03, 6.04, 7.92], [-4.03, 4.03, 9.21], [-2.01, 6.05, 9.21], [-2.02, 4.03, 10.53], [-4.03, 6.05, 11.74], [-2.02, 4.03, 13.68], [-4.03, 6.05, 14.91], [-4.03, 4.03, 16.23], [-2.02, 6.05, 16.23], [-2.02, 4.03, 17.56], [-4.03, 6.05, 18.78], [-2.02, 4.03, 20.72], [-4.03, 6.05, 21.95], [-4.03, 4.03, 23.27], [-2.02, 6.05, 23.27], [-2.02, 4.03, 24.6], [-4.03, 6.05, 25.82], [-2.02, 4.03, 27.77], [-4.03, 6.04, 28.9], [-4.01, 4.03, 30.28], [-2.01, 6.03, 30.29], [-2.03, 4.05, 31.55], [-4.06, 6.01, 32.86], [-6.05, 4.03, 6.63], [-0.0, 2.01, 7.92], [-8.06, 4.03, 9.21], [-6.04, 6.05, 9.21], [-6.05, 4.03, 10.53], [-0.0, 2.02, 11.74], [-6.05, 4.03, 13.68], [-0.0, 2.02, 14.91], [0.0, 0.0, 16.23], [2.02, 2.02, 16.23], [-6.05, 4.03, 17.56], [-0.0, 2.02, 18.78], [-6.05, 4.03, 20.72], [-0.0, 2.02, 21.95], [0.0, 0.0, 23.27], [2.02, 2.02, 23.27], [-6.05, 4.03, 24.6], [-0.0, 2.02, 25.82], [-6.05, 4.03, 27.77], [-0.01, 2.02, 28.91], [4.02, 4.03, 30.29], [2.02, 2.02, 30.28], [-6.04, 4.03, 31.5], [0.11, 1.95, 32.95], [2.01, 4.03, 6.63], [-0.0, 6.04, 7.92], [0.0, 4.03, 9.21], [-2.01, 2.02, 9.21], [2.02, 4.03, 10.53], [-4.03, 2.02, 11.74], [2.02, 4.03, 13.68], [-4.03, 2.02, 14.91], [-0.0, 4.03, 16.23], [-2.02, 2.02, 16.23], [2.02, 4.03, 17.56], [-4.03, 2.02, 18.78], [2.02, 4.03, 20.72], [-4.03, 2.02, 21.95], [-0.0, 4.03, 23.27], [-2.02, 2.02, 23.27], [2.02, 4.03, 24.6], [-4.03, 2.02, 25.82], [2.02, 4.03, 27.77], [0.0, 6.04, 28.91], [0.0, 4.03, 30.36], [-2.01, 2.02, 30.36], [2.03, 4.02, 31.55], [-4.08, 2.12, 32.95], [-0.4, 2.38, 44.57], [0.96, 3.73, 43.79], [-1.68, 1.09, 43.14], [1.15, 3.94, 41.79], [-1.5, 1.29, 41.08], [-0.12, 2.67, 40.43], [-1.36, 1.44, 39.08], [0.03, 2.79, 38.45], [1.41, 4.18, 37.82], [0.16, 2.93, 36.41], [-1.7, 3.55, 35.87], [-1.22, 1.67, 35.21], [2.82, 3.18, 44.57], [0.15, 0.51, 43.79], [1.54, 1.9, 43.14], [0.35, 0.71, 41.79], [1.73, 2.1, 41.08], [3.11, 3.48, 40.43], [1.89, 2.26, 39.07], [3.28, 3.63, 38.42], [0.62, 0.98, 37.7], [3.44, 3.78, 36.35], [1.55, 4.33, 35.87], [2.1, 2.56, 35.04], [-6.04, 3.99, 44.57], [-4.68, 5.34, 43.79], [-3.29, 6.73, 43.14], [-4.49, 5.55, 41.79], [-3.11, 6.93, 41.08], [-5.76, 4.28, 40.43], [-2.93, 7.12, 39.06], [-5.59, 4.46, 38.37], [-4.22, 5.83, 37.69], [-5.45, 4.61, 36.28], [0.74, 1.15, 35.62], [-6.69, 3.36, 34.92], [-2.82, 4.8, 44.57], [-1.46, 6.15, 43.79], [-4.1, 3.51, 43.14], [-1.27, 6.36, 41.79], [-3.92, 3.71, 41.08], [-2.53, 5.09, 40.43], [-3.76, 3.88, 39.07], [-2.39, 5.27, 38.41], [-5.04, 2.61, 37.7], [-2.25, 5.45, 36.34], [-4.06, 6.0, 35.6], [-3.46, 4.1, 35.03], [0.4, 5.6, 44.57], [-2.27, 2.93, 43.79], [-0.88, 4.32, 43.14], [-2.07, 3.13, 41.79], [-0.69, 4.52, 41.08], [-3.34, 1.86, 40.43], [-0.55, 4.66, 39.08], [-3.23, 2.02, 38.45], [-1.84, 3.4, 37.82], [-3.1, 2.16, 36.4], [-4.87, 2.74, 35.62], [-0.32, 4.8, 35.2]], "relaxed_positions_A": [[-2.02, 4.03, 6.63], [-4.03, 6.04, 7.92], [-4.03, 4.03, 9.21], [-2.01, 6.05, 9.21], [-2.02, 4.03, 10.53], [-4.03, 6.05, 11.74], [-2.02, 4.03, 13.68], [-4.03, 6.05, 14.91], [-4.03, 4.03, 16.23], [-2.02, 6.05, 16.23], [-2.02, 4.03, 17.56], [-4.03, 6.05, 18.78], [-2.02, 4.03, 20.72], [-4.03, 6.05, 21.95], [-4.03, 4.03, 23.27], [-2.02, 6.05, 23.27], [-2.02, 4.03, 24.6], [-4.03, 6.05, 25.82], [-2.02, 4.03, 27.77], [-4.02, 6.05, 28.93], [-4.01, 4.04, 30.29], [-2.0, 6.05, 30.3], [-2.01, 4.07, 31.57], [-4.05, 6.02, 32.82], [-6.05, 4.03, 6.63], [-0.0, 2.01, 7.92], [-8.06, 4.03, 9.21], [-6.04, 6.05, 9.21], [-6.05, 4.03, 10.53], [0.0, 2.02, 11.74], [-6.05, 4.03, 13.68], [0.0, 2.02, 14.91], [0.0, 0.0, 16.23], [2.02, 2.02, 16.23], [-6.05, 4.03, 17.56], [0.0, 2.02, 18.78], [-6.05, 4.03, 20.72], [0.0, 2.02, 21.95], [0.0, 0.0, 23.27], [2.02, 2.02, 23.27], [-6.05, 4.03, 24.6], [0.0, 2.02, 25.82], [-6.05, 4.03, 27.77], [0.01, 2.02, 28.93], [4.04, 4.04, 30.3], [2.02, 2.03, 30.29], [-6.02, 4.05, 31.61], [0.08, 2.0, 32.96], [2.01, 4.03, 6.63], [-0.0, 6.04, 7.92], [0.0, 4.03, 9.21], [-2.01, 2.02, 9.21], [2.02, 4.03, 10.53], [-4.03, 2.02, 11.74], [2.02, 4.03, 13.68], [-4.03, 2.02, 14.91], [0.0, 4.03, 16.23], [-2.02, 2.02, 16.23], [2.02, 4.03, 17.56], [-4.03, 2.02, 18.78], [2.02, 4.03, 20.72], [-4.03, 2.02, 21.95], [0.0, 4.03, 23.27], [-2.02, 2.02, 23.27], [2.02, 4.03, 24.6], [-4.03, 2.02, 25.82], [2.02, 4.03, 27.77], [0.01, 6.06, 28.93], [0.02, 4.05, 30.35], [-2.0, 2.03, 30.35], [2.06, 4.04, 31.57], [-4.04, 2.1, 32.96], [-0.64, 2.15, 44.58], [0.72, 3.5, 43.8], [-1.92, 0.86, 43.15], [0.91, 3.71, 41.8], [-1.74, 1.06, 41.09], [-0.36, 2.44, 40.45], [-1.54, 1.28, 39.1], [-0.14, 2.64, 38.46], [1.26, 4.03, 37.86], [0.04, 2.81, 36.4], [-1.82, 3.47, 35.93], [-1.38, 1.58, 35.2], [2.58, 2.95, 44.58], [-0.09, 0.28, 43.8], [1.3, 1.67, 43.15], [0.11, 0.48, 41.8], [1.49, 1.87, 41.09], [2.87, 3.25, 40.45], [1.72, 2.1, 39.07], [3.14, 3.49, 38.44], [0.49, 0.84, 37.7], [3.31, 3.62, 36.38], [1.45, 4.22, 35.93], [1.92, 2.42, 35.09], [-6.28, 3.76, 44.58], [-4.92, 5.11, 43.8], [-3.53, 6.5, 43.15], [-4.73, 5.32, 41.8], [-3.35, 6.7, 41.09], [-6.0, 4.05, 40.45], [-3.09, 6.97, 39.04], [-5.73, 4.33, 38.4], [-4.36, 5.7, 37.68], [-5.62, 4.45, 36.31], [0.58, 0.99, 35.6], [-6.89, 3.19, 34.96], [-3.06, 4.56, 44.58], [-1.7, 5.92, 43.8], [-4.34, 3.28, 43.15], [-1.51, 6.12, 41.8], [-4.16, 3.48, 41.09], [-2.77, 4.86, 40.45], [-3.93, 3.73, 39.07], [-2.54, 5.15, 38.44], [-5.2, 2.49, 37.7], [-2.43, 5.32, 36.38], [-4.23, 5.84, 35.54], [-3.62, 3.94, 35.1], [0.16, 5.37, 44.58], [-2.51, 2.69, 43.8], [-1.12, 4.08, 43.15], [-2.31, 2.9, 41.8], [-0.93, 4.28, 41.09], [-3.58, 1.63, 40.45], [-0.73, 4.49, 39.1], [-3.39, 1.87, 38.46], [-2.01, 3.26, 37.86], [-3.24, 2.05, 36.4], [-5.05, 2.59, 35.6], [-0.43, 4.66, 35.2]], "largest_force_eV_per_A": 0.053}, "notes_on_the_results": {"warnings": ["The Fermi level has reached r²SCAN's own conduction band, whose carriers hold it back, so the barriers are less sure. The edges are read just behind the relaxed atoms.", "A negative barrier's size isn't reliable, since the edges were corrected after the charge had settled, and the k-mesh misses the band's extremum. It means that there is little or no barrier, and that the other is about the gap."]}, "run_times": ["structure search with the learned potential PET-MAD and D3 (132 atoms): 175 s on 16 vCPUs (Intel Xeon).", "r²SCAN+rVV10 potentials and edges of a bulk crystal in our DFT code (6 atoms): 6 s on 16 vCPUs (AMD EPYC).", "HSE06 band edges of a bulk crystal in our DFT code (6 atoms): 9 s on 16 vCPUs (AMD EPYC).", "r²SCAN+rVV10 relaxation of a slab in our DFT code, 3 runs (60 to 132 atoms): 101 to 918 s each on 16 vCPUs (Intel Xeon).", "r²SCAN+rVV10 single point of a slab in our DFT code, 3 runs (60 to 132 atoms): 63 to 363 s each on 16 vCPUs (Intel Xeon)."]}